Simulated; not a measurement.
{"reaction": "HfCpCl3 + cyclo[OSiH2OSiH2] → Hf(OSiH2OSiH2Cl)CpCl2", "site": "cyclo[OSiH2OSiH2] stands for a siloxane ring of two Si. The surface is silica.", "what": "Exchange, which opens the ring. It breaks Hf–Cl and Si–O, and makes Hf–O and Si–Cl.", "abbreviations": {"Cp": "cyclopentadienyl, C5H5"}, "about": "In area-selective deposition, unwanted growth often starts at a few sites or flaws of the surface that should stay bare. This is one first reaction at such a site, of a precursor, a fragment of one, an inhibitor, a co-reactant or a by-product. The second reactant is a small molecule that stands for one site of a surface, and its other groups only cap the bonds that would go on into the solid. It's free in the gas, so it lacks the solid's stiffness, crowding and neighbouring sites, and a cap that bends round and binds can set a value or a trend. Each molecule is taken as a monomer, though some dimerise, as many of Al's do. The entropies and rates are those of two free molecules, so they don't give a chance of sticking to a surface. The reaction was listed by rule, so the same pair may react faster in another way, and its molecules may never have been made. A complex may be held by a cap, and needn't be the lowest. Formulas show which atoms were joined at the start, and no multiple bonds.", "method": {"program": "PySCF 2.15.1, in Gaussian basis sets with density fitting. Elements beyond Kr have scalar-relativistic core potentials, and lighter ones no relativity.", "search": "The learned potential OrbMol-v2 searched each molecule's shapes, conformers and spins. It sought the path from random guesses with the bonds half made, and by drawing the free molecules together, and followed each saddle down on both sides. Isomers of one complex are taken to interconvert freely.", "structures": "The lowest few forms of each molecule and the lowest path's saddles were relaxed in ωB97X-D3(BJ), in def2-TZVP with def2-SVP on C and H. So were that path's intermediates, and the reactants' complex and the deepest one where the potential binds them by over 34 kJ/mol, in one whole spin. That functional also gave the harmonic vibrations (by finite differences), the dipoles, the Mayer bond orders and the Hirshfeld charges, whose free atoms are spherical, spin-restricted Hartree–Fock ones.", "energies": "Single points on those structures in def2-TZVPD, with no counterpoise correction. ωB97M-V is the main method, and each molecule has the spin that is lowest in it. Open shells are unrestricted, and so is a singlet saddle, pair's complex or molecule with a partly filled d shell, where ωB97X-D3(BJ) finds that lower. Those states were tested for stability only in that functional, from which the others start. The d⁰ molecules of Cr, Ru and Os were tested too, unless a doubt says otherwise, but are taken as open shells only where all four functionals prefer that by 8 kJ/mol or more, since exact exchange favours it. Other singlet molecules are restricted and untested. r²SCAN has no exact exchange, and usually puts barriers too low. Spin–orbit coupling is left out, but for the levels of free O, OH and halogen atoms, which are from separate first-order PBE0 runs in our DFT code.", "thermal_terms": "Ideal gases at 1 bar, of rigid rotors with unscaled harmonic vibrations, each in one conformer. The entropy of modes under about 100 cm⁻¹ is damped by Grimme's formula. All the methods share these terms.", "rates": "Transition-state theory from the free reactants over each saddle, with Eckart's tunnelling. That is in series with their meeting, as hard spheres 5 Å across, and with the products' parting, by detailed balance with such a meeting (or for a single product, with its falling apart at kT/h). They're forward rates, in the limit of high pressure, with any complex in a steady state. An error of 10 kJ/mol changes one eightfold at 300 °C. The shared entropies' error can be tenfold too, and isn't in the spread."}, "known_errors": ["Against measurements on small molecules, ωB97M-V missed three of our five marks. Its reaction enthalpies are off by 7 kJ/mol on average (8%) in 27 cases with no transition metal, which passed, and by 20 (24%) in 14 with one, which missed. Its 16 rates of abstraction are off threefold on average, which passed. Its 12 other rates are off twentyfold, and their changes between like cases by 106%, which missed. The worst are its only two of transition metals: Ti(NMe2)4 with NH3 is ten million times too slow, for no known reason, and Fe(CO)4 with H2, which changes spin, 20,000 times too fast. Its 20 activation energies are off by 7 kJ/mol (42%), which missed. In that order CCSD(T), which lacks that Ti case, is off by 6%, 16%, elevenfold, eightfold and 21%. Four more cases have no calculated rate. Nearly all the rates are of silanes and germanes, and none is of Mo, W, Ru, Rh or Ir, nor of an exchange between centres, a silylation, an addition to an oxo or a transfer of O.", "In 47 random cases with a rate, most of them small, a separate search from other random starts gave one over ten times higher in 1 (2%), by 300,000 times, and over ten times lower in 2.", "DFT refines only the potential's lowest saddle for a stage, unless that fails. ", "No site's model was checked against a measurement on a surface. So a small difference between two sites may be chance."], "molecules": {"HfCpCl3": {"spin": "singlet", "reacting_bonds": ["Hf–Cl 2.35 Å, order 1.10"], "charges_e": ["Hf +0.56"], "dipole_D": 4.32, "symmetry_number": 1}, "cyclo[OSiH2OSiH2]": {"spin": "singlet", "reacting_bonds": ["Si–O 1.68 Å, order 1.06"], "charges_e": ["Si +0.50"], "dipole_D": 0.0, "symmetry_number": 4}, "Hf(OSiH2OSiH2Cl)CpCl2": {"spin": "singlet", "reacting_bonds": ["Hf–O 1.94 Å, order 1.00", "Si–Cl 2.06 Å, order 1.08"], "charges_e": ["Hf +0.64", "Si +0.43"], "dipole_D": 2.94, "symmetry_number": 1}}, "the_parted_bond_in_the_product": "Hf–Cl 4.14 Å, order 0.04", "reaction_enthalpy_at_298_K_kJ_mol": {"ωB97M-V": -129.9, "PW6B95-D3(BJ)": -126.2, "PBE0-D3(BJ)": -128.3, "r²SCAN-D4": -128.0, "range": "3.7 kJ/mol, 3% of their mean size", "signs": "agree"}, "of_which_zero_point_kJ_mol": 2.9, "reaction_entropy_at_298_K_J_mol_K": -156.7, "ωB97M-V_reaction_free_energy_at_1_bar_kJ_mol": {"100 °C": -69.9, "200 °C": -52.1, "300 °C": -34.1, "400 °C": -16.1}, "paths": [{"whole_spin": "singlet", "tries": 176, "path": "The lowest found. A lower one may exist.", "stages": [{"saddle_between": "the reactants' complex and the product, by descents on the potential, whose saddle is like this one", "imaginary_mode_cm-1": "112i", "enthalpy_over_the_free_reactants_at_298_K_kJ_mol": {"ωB97M-V": -41.5, "PW6B95-D3(BJ)": -43.2, "PBE0-D3(BJ)": -40.2, "r²SCAN-D4": -36.6, "range": "6.6 kJ/mol, 16% of their mean size", "signs": "agree"}, "of_which_zero_point_kJ_mol": 4.5, "entropy_at_298_K_J_mol_K": -189.4, "parting": ["Hf–Cl 2.65 Å, order 0.46", "Si–O 1.96 Å, order 0.54"], "forming": ["Hf–O 2.08 Å, order 0.58", "Si–Cl 2.25 Å, order 0.76"], "charge_on_the_first_reactants_atoms_e": 0.12, "structure_Å": "Hf 0.00 0.00 0.00; C -1.60 -1.04 -1.57; H -1.63 -2.13 -1.58; C -2.36 -0.19 -0.72; H -3.08 -0.52 0.03; C -1.98 1.15 -0.98; H -2.36 2.03 -0.47; C -0.98 1.13 -1.98; H -0.45 2.00 -2.38; C -0.75 -0.22 -2.35; H -0.01 -0.57 -3.08; Cl -0.74 -1.38 1.81; Cl 0.25 1.96 1.31; Cl 2.24 0.84 -1.14; O 1.33 -1.56 -0.35; Si 2.13 -2.77 0.48; H 1.50 -4.09 0.26; H 2.33 -2.47 1.91; O 3.47 -2.50 -0.44; Si 2.93 -1.28 -1.47; H 2.21 -1.71 -2.68; H 4.24 -0.74 -1.89"}], "lowest_complexes_found": [{"what": "the reactants' complex", "enthalpy_over_the_free_reactants_at_298_K_kJ_mol": {"ωB97M-V": -75.9, "PW6B95-D3(BJ)": -76.4, "PBE0-D3(BJ)": -70.0, "r²SCAN-D4": -65.1, "range": "11.3 kJ/mol, 16% of their mean size", "signs": "agree"}, "entropy_at_298_K_J_mol_K": -181.1, "parting": ["Hf–Cl 2.46 Å, order 0.82", "Si–O 1.71 Å, order 0.83"], "forming": ["Hf–O 2.18 Å, order 0.40", "Si–Cl 2.96 Å, order 0.18"], "other_bonds_between_the_two": ["Cl–Si 2.97 Å, order 0.17"], "charge_on_the_first_reactants_atoms_e": -0.05}]}], "rates": {"°C": [100, 200, 300, 400], "log10_rate_constant_cm3_per_molecule_and_s": {"ωB97M-V": [-10.6, -11.6, -12.3, -12.8], "PW6B95-D3(BJ)": [-10.4, -11.5, -12.2, -12.6], "PBE0-D3(BJ)": [-10.8, -11.8, -12.4, -12.9], "r²SCAN-D4": [-11.3, -12.2, -12.8, -13.1], "range": [0.9, 0.7, 0.6, 0.5]}, "ωB97M-V_log10_chance_per_collision": [-1.0, -2.1, -2.8, -3.3], "ωB97M-V_limited_at_300_°C_by": "a saddle", "ωB97M-V_tunnelling_factor_at_the_highest_saddle": [1.0, 1.0, 1.0, 1.0]}, "doubts": ["Some of these results are doubtful; see the notes after them."], "notes_on_the_results": {"doubts": ["Its highest saddle lies below the free reactants in electronic energy, where transition-state theory overstates the rate. No barrier was sought on the way into the complex before it."]}, "run_times": ["search over shapes, conformers and spins, with the learned potential OrbMol-v2, 3 runs (8 to 22 atoms): 16 to 100 s each on 4 vCPUs (AMD EPYC, Intel Xeon).", "ωB97X-D3(BJ) relaxations and vibrations, and single points in four functionals, in PySCF, 2 runs (8 to 14 atoms): 87 to 1,043 s each on 8 vCPUs (AMD EPYC).", "ωB97X-D3(BJ) relaxations and vibrations, and single points in four functionals, in PySCF (22 atoms): 4,020 s on 16 vCPUs (AMD EPYC).", "search for a reaction's path, with the learned potential OrbMol-v2, 2 runs (22 atoms): 714 to 788 s each on 16 vCPUs (AMD EPYC).", "ωB97X-D3(BJ) saddle search and vibrations, and single points in four functionals, in PySCF (22 atoms): 2,494 s on 16 vCPUs (AMD EPYC).", "ωB97X-D3(BJ) relaxation of a complex, its vibrations, and single points in four functionals, in PySCF (22 atoms): 3,390 s on 16 vCPUs (AMD EPYC)."]}